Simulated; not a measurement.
{"formula": "BaPd5Al2", "space_group": "Immm", "property": "plasma frequency and Fermi velocity", "method": {"name": "r²SCAN", "program": "The DFT code and BoltzTraP2 26.3.1", "known_error": "In our tests on 28 metals, its plasma frequencies missed the measured ones by 13% in the median and were mostly too high, most of all in the magnets Fe and FeSn, at 1.7 and 2.6 times the measured."}, "notes": ["BoltzTraP2 interpolated the bands from 244 irreducible k-points. The sums over the Fermi surface are at 300 K, without spin–orbit coupling. The plasma frequency is Drude's, unscreened. All electrons are taken to have one mean free path λ, which isn't calculated. Correlations that make electrons heavier are left out."], "values": {"plasma_frequency_eV": 4.14, "rms_fermi_velocity_1e5_m_per_s": 6.67, "resistivity_times_mean_free_path_1e-16_ohm_m2": 20.6, "lowest_plasma_frequency_eV": 3.4, "highest_plasma_frequency_eV": 5.07, "resistivity_times_mean_free_path_along_best_axis_1e-16_ohm_m2": 14.3, "resistivity_times_mean_free_path_along_worst_axis_1e-16_ohm_m2": 28.8}, "structure": {"cell": {"a": 4.007, "b": 7.019, "c": 10.517}, "sites": [["Ba", "2a", 0, 0, 0], ["Pd", "2d", 0.5, 0, 0.5], ["Pd", "8l", 0, 0.1951, 0.3474], ["Al", "4j", 0.5, 0, 0.2721]], "relaxed_in": "r²SCAN", "starting_structure": "a guess, made by putting other elements into a known structure and scaling its cell"}, "ground_state": {"method": "r²SCAN", "program": "dft", "energy_above_hull_meV_per_atom": 71, "magnetic_order": "none"}, "notes_on_the_results": {"notes": ["The plasma frequency is 5.07 eV along b, 3.75 along a and 3.40 along c, with a root mean square of 4.14. On their own k-mesh, these sums have 0.27 states per eV and atom at the Fermi level.", "The resistivity times λ is 14.3 × 10⁻¹⁶ Ω m² along b, 24.6 along a and 28.8 along c, with a harmonic mean of 20.6."]}, "run_times": {"this_property": ["r²SCAN single point with band energies (8 atoms, 288 k-points, bands at 98 k-points): 23 s on 4 vCPUs (AMD EPYC).", "r²SCAN single point with band energies, 2 runs (8 atoms, 288 k-points): 11 s (bands at 244 k-points) and 16 s (bands at 320 k-points) on 16 vCPUs (AMD EPYC).", "BoltzTraP2, band interpolation and Boltzmann transport, 2 runs (8 atoms, 3 bands): 6 s (98 irreducible k-points) and 6 s (244 irreducible k-points) on 4 vCPUs (AMD EPYC).", "Together these used 9.5 vCPU-minutes."]}}